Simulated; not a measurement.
{"formula": "Pb2OsO5", "space_group": "Immm", "property": "magnetic ground state among collinear orders", "method": {"name": "r²SCAN", "program": "dft", "known_error": "On oxides and halides that come out as metals without a U in our tests, it told rightly whether a magnet has a net moment or is an antiferromagnet in 25 of 44, and gave moments to 32 of 38 that have no magnetic order. Its competing phases and elements may have used any of our builds. Put on one zero, their energies agreed within 0.13 meV per atom in nine of ten, but about one magnetic run in fifty ended in another state."}, "notes": ["The moments are spins alone, and a site's is that within a sphere whose radius is about 0.4 of its atom's shortest bond. That holds only a third to three quarters of a 4d or 5d ion's spin.", "The values with spin–orbit coupling rest on a further run, with no atom moved and the spins started along c. All the others leave it out.", "Without a U, r²SCAN can turn an insulating oxide or halide with moments into a metal.", "The magnetic orders were compared without spin–orbit coupling, which is strong on Os, and can change which is lowest.", "r²SCAN can give a metal moments that are too large, or that the real one lacks, and can choose the wrong order."], "caution": "Some of these results are doubtful; see the notes after them.", "values": {"magnetic_order": "antiferromagnetic", "kind_of_order_is_decided_in_this_method": true, "net_moment_μB_per_formula_unit": 0.0, "site_moments_μB": {"Os": [0.6, -0.6]}, "with_spin_orbit": {"sizes_of_spin_moments_μB": {"Os": 0.51}}, "without_it_on_the_same_k_points": {"sizes_of_spin_moments_μB": {"Os": 0.61}}, "list_of_orders": [{"order": "the ground state's order (spins opposed in all of the Os–Os pairs at 3.82 Å, all at 5.83 Å and half at 6.22 Å)", "energy_meV_per_magnetic_atom": -29}, {"order": "spins opposed in all of the Os–Os pairs at 3.82 Å, half at 5.83 Å and half at 6.22 Å", "energy_meV_per_magnetic_atom": -23}, {"order": "spins opposed in all of the Os–Os pairs at 3.82 Å, none at 5.83 Å and half at 6.22 Å", "energy_meV_per_magnetic_atom": -20}, {"order": "parallel spins", "energy_meV_per_magnetic_atom": 0}]}, "structure": {"cell": {"a": 3.818, "b": 5.825, "c": 10.287}, "sites": [["Pb", "4i", 0, 0, 0.331], ["Os", "2a", 0, 0, 0], ["O", "2b", 0, 0.5, 0.5], ["O", "8l", 0, 0.227, 0.1369]], "relaxed_in": "r²SCAN", "starting_structure": "a guess, made by putting other elements into another crystal's structure, and relaxing or resizing it with learned potentials"}, "ground_state": {"method": "r²SCAN", "program": "dft", "energy_above_hull_meV_per_atom": 0}, "notes_on_the_results": {"notes": ["By their coarse meshes of k-points, the list's energies can be several meV off.", "Spins are opposed in all of the Os–Os pairs at 3.82 Å. The spins form alternating (110) layers, 3.2 Å apart. The pairs that O bridges at over 140° are Os–O–Os at 3.82 Å (180°), all opposed.", "This is the lowest state found from seven collinear starts. The list's distances and energies, per Os, are from rougher runs with fewer k-points, on the structure relaxed from parallel spins. With the two compared states relaxed and with the full k-points, this state lies 25 meV per Os below parallel spins. The list leaves out further states, from +5.2 up."]}}